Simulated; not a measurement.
{"property": "how strain changes a point defect's energies", "host": "wurtzite GaN", "formula": "GaN", "defect": "As on a site of N paired with Mg on a site of Ga", "symbol": "As_N–Mg_Ga", "method": "Plane-wave PAW DFT, in a supercell of 300 sites with one k-point at Γ, Gaussian smearing of 0.01 eV and no symmetry, at 0 K and without vibrations, dispersion or spin–orbit coupling. Each charge starts from its own lowest site, structure and spin, which a search of many sites, rebonded shapes and random moves had found in r²SCAN and HSE06, without strain and with an older build. HSE06 relaxed the atoms to 0.005 eV/Å without strain, and to 0.01 at each strain of the series. DD-r²SCAN and r²SCAN each moved the atoms again, without strain. Each method has its own lattice and elastic constants, and its cutoff's middle is 510 eV in HSE06, 570 eV in DD-r²SCAN and 570 eV in r²SCAN. DD-r²SCAN is a dielectric-dependent global hybrid on r²SCAN, whose 18.4% of exact exchange is the inverse of r²SCAN's optical permittivity. G₀W₀ gives only the slope of the host's gap, on r²SCAN's orbitals and lattice and among 6×6×2 k-points, and warned that its gap or screening isn't converged. Each relaxed cell was searched for lower electronic states, with an open shell's net spin held. A strained one starts from the unstrained structure and magnetic order, so another form may come lower under strain. Dipoles come from the stress less the perfect supercell's, averaged over the defect's own symmetry. Charged formation energies have Kumagai and Oba's correction, with r²SCAN's static permittivity and its slope in the strain. Their dipoles take the band edge's own slope, in place of the program's estimated offset.", "known_error": "Against measurements, and as a share of their mean size, HSE06 missed the volumes of 12 dopants in Si, Ge, GaAs and diamond by 20% on average, the pressure shifts of 16 levels in Si, Ge, GaAs and InP by 19%, and the traceless dipoles of 6 defects in Si and diamond by 26%, with every clear sign right. Most of those levels' shifts are largely the band's own. No other host was checked, and so no oxide or nitride.", "definitions": "Strain and stress are positive in tension. The conventional cell's a lies along x and its b in the plane of x and y, and tensors are listed as xx, yy, zz, yz, xz and xy. The elastic dipole is minus the formation energy's slope in the strain, with the atoms' chemical potentials fixed. The relaxation volume is that energy's slope in the pressure, where 1 Å³ is 6.24 meV/GPa. It's the crystal's change of volume at a fixed number of sites. An atom's listed neighbours are only its nearest, and may leave out bonds that are over about a tenth longer. A charged defect's values depend on where its electrons go, and have the Fermi level tied to the valence band's top unless they name the conduction band. Where a strain splits either edge, dipoles and slopes take its mean, while the series takes the highest valence state and the lowest conduction one. Under biaxial strain the crystal is a film on the named plane with a free face, and under uniaxial stress a bar along the named direction with free sides, both by linear elasticity. The values hold only for the printed form and its copies under the host's symmetry. Any form on an unlike site or along an unlike bond (basal instead of along c, or the reverse) wasn't strained, though it can lie close in energy and have slopes of the other sign.", "notes": ["At the charge -1: In the search this pair lay above its separated parts at every Fermi level, so it isn't bound, and would last only while they can't move.", "By the search it can also take the charge +3, at which it wasn't strained."], "host_crystal": {"space_group": "P6_3mc", "a_b_c_Å": {"HSE06": [3.185, 3.185, 5.178], "DD-r²SCAN": [3.171, 3.171, 5.157], "r²SCAN": [3.184, 3.184, 5.184]}, "volume_per_atom_Å3": {"HSE06": 11.37, "DD-r²SCAN": 11.23, "r²SCAN": 11.38}, "bulk_modulus_GPa": {"HSE06": 199, "DD-r²SCAN": 209, "r²SCAN": 196}, "elastic_constants_in_HSE06_GPa": {"C11": 368, "C12": 134, "C13": 96, "C33": 402, "C44": 101, "C66": 117}, "band_gap_eV": {"HSE06": 3.22, "DD-r²SCAN": 3.81, "r²SCAN": 2.37}, "gap_under_pressure_meV_per_GPa": {"HSE06": 38.6, "DD-r²SCAN": 37.6, "r²SCAN": 35.7, "G₀W₀": 46.2}, "dipole_to_add_per_unit_charge_for_the_conduction_band_in_HSE06_eV": [5.9, 5.9, 11.2, 0.0, 0.0, 0.0]}, "states": [{"charge": 0, "net_spin_μB": 1, "structure_in_HSE06": {"point_group_within_0.04_Å": "3m", "in_words": "One Mg has 3 N at 1.99 Å, 1 As at 2.52 Å and 3 Ga at 2.75 Å, and lies 0.69 Å from a site of Ga, which in the perfect crystal has 4 neighbours at a mean 1.95 Å. One As has 3 Ga at 2.29 Å and 1 Mg at 2.52 Å, and lies on a site of N, which in the perfect crystal has 4 neighbours at a mean 1.95 Å. The host's other largest moves are Ga by 0.31 Å, Ga by 0.30 Å and Ga by 0.30 Å. The largest moments, in μB, are 0.48 on As.", "nearest_atoms_Å": ["Mg 0.00 0.00 -1.26", "As 0.00 0.00 1.26", "N 1.73 1.00 -1.28", "N -1.73 1.00 -1.28", "N 0.00 -1.99 -1.28", "Ga -1.85 1.07 2.08", "Ga 0.00 -2.14 2.08", "Ga 1.85 1.07 2.08", "Ga 1.67 0.97 -3.21", "Ga -1.67 0.97 -3.21", "Ga 0.00 -1.93 -3.21"]}, "Bader_charges_and_volumes_in_HSE06": "Mg +1.67 e and 4.8 Å³; As -0.85 e and 23.4 Å³; the perfect host's Ga +1.69 e and 9.1 Å³; the perfect host's N -1.69 e and 13.7 Å³", "elastic_dipole_eV": {"HSE06": [27.3, 27.3, 14.5, 0.0, 0.0, 0.0], "DD-r²SCAN": [28.3, 28.3, 14.9, 0.0, 0.0, 0.0], "r²SCAN": [27.0, 27.0, 14.1, 0.0, 0.0, 0.0]}, "relaxation_volume_Å3": {"HSE06": 18.5, "DD-r²SCAN": 18.3, "r²SCAN": 18.5}, "slopes_of_the_formation_energy": {"meV_per_%_of_biaxial_strain": {"(0 0 1)": {"HSE06": -476, "DD-r²SCAN": -494, "r²SCAN": -473}}, "meV_per_%_of_strain_under_uniaxial_stress": {"[1 0 0]": {"HSE06": -162, "DD-r²SCAN": -166, "r²SCAN": -160}}}}, {"charge": -1, "net_spin_μB": 0, "structure_in_HSE06": {"point_group_within_0.1_Å": "3m", "in_words": "One Mg has 3 N at 2.02 Å, 1 As at 2.38 Å and 3 Ga at 2.81 Å, and lies 0.61 Å from a site of Ga, which in the perfect crystal has 4 neighbours at a mean 1.95 Å. One As has 3 Ga at 2.25 Å and 1 Mg at 2.38 Å, and lies 0.18 Å from a site of N, which in the perfect crystal has 4 neighbours at a mean 1.95 Å.", "nearest_atoms_Å": ["Mg 0.00 0.00 -1.19", "As 0.00 0.00 1.19", "N 1.75 1.01 -1.35", "N -1.74 1.01 -1.35", "N 0.00 -2.01 -1.35", "Ga -1.79 1.03 2.09", "Ga 1.79 1.03 2.09", "Ga 0.00 -2.07 2.09", "Ga 1.67 0.96 -3.24", "Ga -1.67 0.96 -3.24", "Ga 0.00 -1.92 -3.24"]}, "Bader_charges_and_volumes_in_HSE06": "Mg +1.67 e and 4.8 Å³; As -1.18 e and 23.7 Å³", "elastic_dipole_eV": {"HSE06": [24.4, 24.4, 22.9, 0.0, 0.0, 0.0], "DD-r²SCAN": [25.3, 25.3, 23.6, 0.0, 0.0, 0.0], "r²SCAN": [23.9, 23.9, 22.4, 0.0, 0.0, 0.0]}, "relaxation_volume_Å3": {"HSE06": 19.3, "DD-r²SCAN": 19.0, "r²SCAN": 19.1}, "relaxation_volume_with_the_Fermi_level_at_the_conduction_band_Å3": {"HSE06": 13.1, "DD-r²SCAN": 12.9, "r²SCAN": 13.4}, "slopes_of_the_formation_energy": {"meV_per_%_of_biaxial_strain": {"(0 0 1)": {"HSE06": -379, "DD-r²SCAN": -391, "r²SCAN": -372}}, "meV_per_%_of_strain_under_uniaxial_stress": {"[1 0 0]": {"HSE06": -129, "DD-r²SCAN": -132, "r²SCAN": -126}}}}], "levels": [{"transition": "(0/-1)", "above_the_valence_band_eV": {"HSE06": 1.32, "DD-r²SCAN": 1.54, "r²SCAN": 0.86}, "growth_of_its_distance_from_the_valence_band_meV_per_GPa": {"HSE06": 5, "DD-r²SCAN": 4, "r²SCAN": 3}, "growth_of_its_distance_from_the_conduction_band_meV_per_GPa": {"HSE06": 34, "DD-r²SCAN": 33, "r²SCAN": 32}}], "agreement_of_the_methods": "Each of the defect's volumes and slopes has 3 methods. Of the 9 that aren't close to zero, they agree on every sign, and their range is a median 4% of the largest size. They agree on the order of the charges' volumes.", "series_in_HSE06": {"hydrostatic_pressure": {"volume_change_%": [-1.5, 0.0, 1.5], "pressure_GPa": [3.09, 0.0, -2.88], "band_gap_eV": [3.341, 3.225, 3.11], "charge_0": {"change_in_formation_energy_meV": [348, 0, -342], "mean_distance_from_Mg_to_its_3_nearest_N_Å": [1.983, 1.994, 2.005], "mean_distance_from_As_to_its_3_nearest_Ga_Å": [2.278, 2.287, 2.295]}, "charge_-1": {"change_in_formation_energy_meV": [362, 0, -356], "mean_distance_from_Mg_to_its_3_nearest_N_Å": [2.01, 2.021, 2.032], "mean_distance_from_As_to_its_3_nearest_Ga_Å": [2.243, 2.251, 2.259]}, "(0/-1)_above_the_valence_band_eV": [1.337, 1.323, 1.309]}, "biaxial_strain_on_(0 0 1)": {"strain_%": [-2.0, -1.0, 0.0, 1.0, 2.0], "stress_GPa": [-9.77, -4.71, 0.0, 4.37, 8.4], "volume_change_per_unit_strain": 1.52, "band_gap_eV": [3.321, 3.282, 3.225, 3.094, 2.944], "rise_of_the_valence_top_beyond_its_mean_slope_meV": [15, 4, 0, 62, 137], "charge_0": {"change_in_formation_energy_meV": [966, 480, 0, -471, -932], "mean_distance_from_Mg_to_its_3_nearest_N_Å": [1.957, 1.975, 1.994, 2.014, 2.035], "mean_distance_from_As_to_its_3_nearest_Ga_Å": [2.267, 2.276, 2.287, 2.298, 2.309]}, "charge_-1": {"change_in_formation_energy_meV": [741, 375, 0, -440, -893], "mean_distance_from_Mg_to_its_3_nearest_N_Å": [1.981, 2.001, 2.021, 2.042, 2.064], "mean_distance_from_As_to_its_3_nearest_Ga_Å": [2.232, 2.241, 2.251, 2.261, 2.273]}, "(0/-1)_above_the_valence_band_eV": [1.098, 1.218, 1.323, 1.354, 1.363]}, "uniaxial_stress_along_[1 0 0]": {"strain_%": [-1.0, 0.0, 1.0], "stress_GPa": [-3.15, 0.0, 3.02], "volume_change_per_unit_strain": 0.52, "band_gap_eV": [3.206, 3.225, 3.166], "rise_of_the_valence_top_beyond_its_mean_slope_meV": [39, 0, 36], "charge_0": {"change_in_formation_energy_meV": [160, 0, -163], "mean_distance_from_Mg_to_its_3_nearest_N_Å": [1.987, 1.994, 2.001], "mean_distance_from_As_to_its_3_nearest_Ga_Å": [2.283, 2.287, 2.291]}, "charge_-1": {"change_in_formation_energy_meV": [88, 0, -166], "mean_distance_from_Mg_to_its_3_nearest_N_Å": [2.014, 2.021, 2.028], "mean_distance_from_As_to_its_3_nearest_Ga_Å": [2.248, 2.251, 2.255]}, "(0/-1)_above_the_valence_band_eV": [1.251, 1.323, 1.319]}}, "run_times": ["HSE06 relaxation and search for lower states of the perfect supercell, in the DFT code (300 atoms): 44 s on one H100.", "HSE06 relaxation and search for lower states, in the DFT code, 2 runs (300 atoms): 64 to 71 s each on one H100.", "HSE06 relaxations and searches for lower states under strain of the perfect supercell, in the DFT code, 3 runs (300 atoms): 83 to 145 s each on one H200.", "HSE06 relaxations and searches for lower states under strain, in the DFT code, 2 runs (300 atoms): 374 to 423 s each on one H100.", "DD-r²SCAN relaxation and search for lower states of the perfect supercell, in the DFT code (300 atoms): 58 s on one H200.", "DD-r²SCAN relaxation and search for lower states, in the DFT code, 2 runs (300 atoms): 73 to 80 s each on one H100.", "r²SCAN relaxation and search for lower states of the perfect supercell, in the DFT code (300 atoms): 103 s on 32 vCPUs (AMD EPYC).", "r²SCAN relaxation and search for lower states, in the DFT code, 2 runs (300 atoms): 110 to 635 s each on 32 vCPUs (AMD EPYC, Intel Xeon)."]}